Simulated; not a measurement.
{"series": "Interstitial He at the dislocations of Cu", "what_changes": "the dislocation", "about": "These values are gathered from the members' own records, and the series may have further members that aren't given here. A pair of members is compared in the methods that have both. The methods disagree on it if two put it in opposite orders, each by more than any stated margin, and it's otherwise too close to tell if one is within that margin. Signs are counted likewise. A percentage is null where the mean size is within the margin. Agreement between methods doesn't show that they're right.", "quantities": [{"quantity": "the binding energy at the best place found, in eV (positive for attraction)", "methods_and_checks": ["Plane-wave PAW DFT, on periodic arrays of dislocations 1 to 4 nm apart. PBEsol relaxed the structures, or RPBE those of Fe, Co and Ni, and the other methods are single points. This kind of calculation narrowly missed its check against measurements. r²SCAN gave 9 of 13 bindings within a factor of 1.5 (median error 18%), while H in Al, N in Fe, O in Ta and Ag in Al were 36 to 70% too weak. Differences between like cases had 13 of 16 signs right, but a median error of 53%, where 50% was allowed. That covers only the hosts Al, Fe, Ni, Cu, Ag, Ta and W."], "members": [{"member": "1/2⟨110⟩ 60° dislocation", "PBEsol": 0.9}, {"member": "1/2⟨110⟩ edge dislocation"}]}]}